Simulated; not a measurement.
{"series": "H at the grain boundaries of Rh (fcc)", "what_changes": "the boundary", "about": "These values are gathered from the members' own records, and the series may have further members that aren't given here. A pair of members is compared in the methods that have both. The methods disagree on it if two put it in opposite orders, each by more than any stated margin, and it's otherwise too close to tell if one is within that margin. Signs are counted likewise. A percentage is null where the mean size is within the margin. Agreement between methods doesn't show that they're right.", "quantities": [{"quantity": "segregation energy, in eV: the guest's lowest form at the boundary less its lowest in the bulk, so negative where it's bound", "methods_and_checks": ["r²SCAN relaxations, from a learned potential's search, with the other methods as single points on those structures, scaled to their own lattices. They're at 0 K, with one guest in a small periodic cell. In our tests on 14 cases in metals, twice the area moved the lowest segregation energy by 0.04 eV on average (6% of the mean size, and at most 0.20 eV), and the change in the work of separation by 0.05 eV on average (5% of the mean size, and at most 0.39 eV). Harder searches on other potentials found a form over 0.05 eV lower, in the bulk or at the boundary, in none of 40 random cases, and on the faces in 1 of 40. This sort missed its lab check, of segregation energies in metals. Differences between guests' enthalpies in one metal were off by 0.43 eV, or 139% of their measured size. The median of three of our higher-energy boundaries stood for a polycrystal. Ours is the lowest site's energy at 0 K, while a measurement is made hot, and averages over many sites."], "members": [{"member": "Σ3 (111)[1-10] symmetric tilt boundary", "r²SCAN": 0.0, "PBEsol": 0.01, "RPBE": 0.01}, {"member": "Σ11 (113)[1-10] symmetric tilt boundary", "r²SCAN": -0.17, "PBEsol": -0.18, "RPBE": -0.15}, {"member": "Σ3 (112)[1-10] symmetric tilt boundary", "r²SCAN": -0.29, "PBEsol": -0.25, "RPBE": -0.22}, {"member": "Σ9 (221)[1-10] symmetric tilt boundary", "r²SCAN": -0.34, "PBEsol": -0.34, "RPBE": -0.27}, {"member": "Σ5 (001) twist boundary", "r²SCAN": -0.28, "PBEsol": -0.26, "RPBE": -0.23}, {"member": "Σ9 (114)[1-10] symmetric tilt boundary", "r²SCAN": -0.21, "PBEsol": -0.2, "RPBE": -0.18}, {"member": "Σ7 (321)[-111] symmetric tilt boundary", "r²SCAN": -0.27, "PBEsol": -0.26, "RPBE": -0.22}, {"member": "Σ5 (210)[001] symmetric tilt boundary", "r²SCAN": -0.46, "PBEsol": -0.47, "RPBE": -0.39}, {"member": "Σ5 (310)[001] symmetric tilt boundary", "r²SCAN": -0.36, "PBEsol": -0.34, "RPBE": -0.3}], "agreement": {"margin": 0.05, "all methods": {"on_each_member's_sign": {"agree": 8, "disagree": 0, "too_close_to_tell": 1}, "on_each_pair's_order": {"agree": 25, "disagree": 0, "too_close_to_tell": 11}}, "PBEsol against r²SCAN": {"on_each_member's_sign": {"agree": 8, "disagree": 0, "too_close_to_tell": 1}, "on_each_pair's_order": {"agree": 29, "disagree": 0, "too_close_to_tell": 7}, "mean_difference": 0.01, "mean_absolute_difference_as_percent_of_the_mean_size": 5.5, "mean_absolute_difference_in_changes_between_members_as_percent_of_their_mean_size": 12.3}, "RPBE against r²SCAN": {"on_each_member's_sign": {"agree": 8, "disagree": 0, "too_close_to_tell": 1}, "on_each_pair's_order": {"agree": 25, "disagree": 0, "too_close_to_tell": 11}, "mean_difference": 0.0478, "mean_absolute_difference_as_percent_of_the_mean_size": 18.1, "mean_absolute_difference_in_changes_between_members_as_percent_of_their_mean_size": 17.8}}}, {"quantity": "change in the ideal work of separation, in eV for each guest, when the boundary is parted into two free faces, with the guest in its lowest form on or just under either face", "methods_and_checks": ["r²SCAN relaxations, from a learned potential's search, with the other methods as single points on those structures, scaled to their own lattices. They're at 0 K, with one guest in a small periodic cell. In our tests on 14 cases in metals, twice the area moved the lowest segregation energy by 0.04 eV on average (6% of the mean size, and at most 0.20 eV), and the change in the work of separation by 0.05 eV on average (5% of the mean size, and at most 0.39 eV). Harder searches on other potentials found a form over 0.05 eV lower, in the bulk or at the boundary, in none of 40 random cases, and on the faces in 1 of 40. This sort passed its lab check, of the sign of a guest's effect on cohesion in metals. Most of those measurements are loose, and the size of the change is unchecked."], "members": [{"member": "Σ3 (111)[1-10] symmetric tilt boundary", "note": "In r²SCAN, on the faces, the cell without the guest is magnetic, which may be an artefact.", "r²SCAN": -0.87, "PBEsol": -0.82, "RPBE": -0.77}, {"member": "Σ11 (113)[1-10] symmetric tilt boundary", "r²SCAN": -0.74, "PBEsol": -0.63, "RPBE": -0.64}, {"member": "Σ3 (112)[1-10] symmetric tilt boundary", "r²SCAN": -0.62, "PBEsol": -0.57, "RPBE": -0.57}, {"member": "Σ9 (221)[1-10] symmetric tilt boundary", "note": "In r²SCAN, on the faces, the cell without the guest is magnetic, which may be an artefact.", "r²SCAN": -0.54, "PBEsol": -0.49, "RPBE": -0.5}, {"member": "Σ5 (001) twist boundary", "r²SCAN": -0.6, "PBEsol": -0.51, "RPBE": -0.51}, {"member": "Σ9 (114)[1-10] symmetric tilt boundary", "note": "In r²SCAN, on the faces, the cell without the guest is magnetic, which may be an artefact. So its faces are metastable, and the value of a guest that disturbs them is unsure by up to about 0.5 eV.", "r²SCAN": -0.73, "PBEsol": -0.65, "RPBE": -0.65}, {"member": "Σ7 (321)[-111] symmetric tilt boundary", "note": "In r²SCAN, on the faces, the cell without the guest is magnetic, which may be an artefact.", "r²SCAN": -0.65, "PBEsol": -0.6, "RPBE": -0.61}, {"member": "Σ5 (210)[001] symmetric tilt boundary", "note": "In r²SCAN, on the faces, the cell without the guest is magnetic, which may be an artefact.", "r²SCAN": -0.43, "PBEsol": -0.33, "RPBE": -0.37}, {"member": "Σ5 (310)[001] symmetric tilt boundary", "r²SCAN": -0.55, "PBEsol": -0.45, "RPBE": -0.48}], "agreement": {"margin": 0.05, "all methods": {"on_each_member's_sign": {"agree": 9, "disagree": 0}, "on_each_pair's_order": {"agree": 27, "disagree": 0, "too_close_to_tell": 9}}, "PBEsol against r²SCAN": {"on_each_member's_sign": {"agree": 9, "disagree": 0}, "on_each_pair's_order": {"agree": 27, "disagree": 0, "too_close_to_tell": 9}, "mean_difference": 0.0756, "mean_absolute_difference_as_percent_of_the_mean_size": 11.9, "mean_absolute_difference_in_changes_between_members_as_percent_of_their_mean_size": 19.1}, "RPBE against r²SCAN": {"on_each_member's_sign": {"agree": 9, "disagree": 0}, "on_each_pair's_order": {"agree": 27, "disagree": 0, "too_close_to_tell": 9}, "mean_difference": 0.07, "mean_absolute_difference_as_percent_of_the_mean_size": 11.0, "mean_absolute_difference_in_changes_between_members_as_percent_of_their_mean_size": 18.8}}}]}